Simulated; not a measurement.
{"formula": "Sr11Ca", "space_group": "P4/mmm", "property": "orbital make-up of the electronic states", "method": {"name": "r²SCAN, with Löwdin's projections of the states", "program": "our DFT code", "known_error": "In our tests on 61 crystals, our DFT code and VASP agreed within 0.05 eV on a centre and 1 point on a share nine times in ten, but another choice of orbitals often changes a share by 10 to 60% of itself, and typically moves a centre by 0.1 eV, or by 0.3 for an early metal's d and 0.7 for a metal's p."}, "notes": ["Our DFT code projects the states on free atoms' orbitals, made orthogonal by Löwdin's method, and our own script averages over energy, so counts and shares are approximate.", "Densities of states are of both spins, and are converged to about 5%, except beside narrow peaks and in dips. Those at the Fermi level are averaged over about 0.1 eV, so beside a steep edge they take in its tail.", "The rest of the states lies in shells that aren't named, such as most elements' outer s, or in no orbital, as between the atoms. Most metals' empty p shells aren't projected on, so their neighbours' counts and shares take in part of that weight.", "The empty d shells of Sr and Ca are projected on for the shares, and not for the counts.", "The d shells of Sr and Ca are wide enough to take in part of the neighbours' states, so their weight at the Fermi level can be too high."], "caution": "The crystal's structure or ground state is in some doubt; see the notes after the results.", "values": {"states_at_the_fermi_level_per_eV_per_atom": 0.66, "mean_states_per_eV_per_atom_in_ranges_from_the_fermi_level": {"−1.5 to 0 eV": 0.83, "−0.3 to 0 eV": 0.72, "0 to 0.3 eV": 1.28, "0 to 1.5 eV": 1.82}, "shares_at_the_fermi_level_percent": {"Sr 4d": 72, "Ca 3d": 4, "the rest": 24}, "states_at_the_fermi_level_per_eV_per_atom_of_its_element": {"Sr 4d": 0.52, "Ca 3d": 0.33}}, "structure": {"cell": {"a": 6.088, "c": 18.098}, "sites": [["Sr", "1a", 0, 0, 0], ["Sr", "2e", 0, 0.5, 0.5], ["Sr", "2g", 0, 0, 0.3297], ["Sr", "2h", 0.5, 0.5, 0.3304], ["Sr", "4i", 0, 0.5, 0.1604], ["Ca", "1c", 0.5, 0.5, 0]], "relaxed_in": "r²SCAN", "starting_structure": "a guess, made by putting other elements into another crystal's structure, and relaxing or resizing it with learned potentials"}, "ground_state": {"method": "r²SCAN", "program": "our DFT code", "energy_above_hull_meV_per_atom": 9, "magnetic_order": "ferromagnetic", "kind_of_order_is_decided_in_this_method": false}, "notes_on_the_results": {"notes": ["This analysis names no shell of its elements.", "Within 1.5 eV of the Fermi level the density of states, per eV and atom and averaged over about 0.1 eV, is highest (2.23) at +0.40 eV. Within 1.5 eV of the Fermi level it is lowest (0.64) at −1.40 eV.", "The remaining notes are on the crystal's structure and ground state.", "The magnetic order is undecided, since the lowest states are too close to rank with confidence. DFT often gives a metal weak moments that the real one lacks, so this one's may not be real."]}, "run_times": {"this_property": ["Our DFT code, r²SCAN single point with density of states, 2 runs (12 atoms, 484-point k-mesh for the density of states, spin-polarised): 3.1 min (243 k-points) and 5.0 min (108 k-points) on 16 vCPUs (AMD EPYC)."]}}